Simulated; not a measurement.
{"property": "nucleation of a metal on a surface: a small cluster, flat against heaped", "metal": "Re", "atoms": 5, "substrate": "bare β-Mo₂N(001)", "series": ["Re clusters on bare β-Mo₂N(001), by the number of atoms", "Clusters of 5 atoms on bare β-Mo₂N(001), by the metal", "Clusters of 5 Re atoms, by the substrate"], "slab": "The slab was cut from the bulk crystal, with 4 atomic layers. The lowest 2 are held at the bulk's places. Its cell has 96 atoms. In r²SCAN+rVV10 this slab is slightly lower with weak magnetic moments, which may be an artefact of the functional.", "method": "Plane-wave PAW DFT, with a dipole correction, a 3×3 k-mesh and 0.15 eV of Gaussian smearing, from which the energies are extrapolated to none. PBEsol (cutoff 510 eV) chose the structures. r²SCAN+rVV10 (510 eV) and RPBE (510 eV) relaxed those again wherever they give a value, with no wider search. All are on r²SCAN+rVV10's lattice. In the DFT code each final energy had a search for lower electronic states with collinear spins, which doesn't try every magnetic order. There is no spin–orbit, zero-point or thermal term, and no vibrations were calculated. The free atom is in each method's lowest state, which needn't be the real atom's.", "search": "The learned potentials PET-MAD-S v1.6.0 and PET-OMat-S v1.0.0 (with D3) and a third one relaxed 470 random, grown and altered starts, and any that split or came within 4.3 Å of its periodic image was dropped. PBEsol at 450 eV on a 2×2 k-mesh shifted off Γ began to relax 26 of their low structures, and went on with 6, of which 3 had the full settings. A potential also chose some of the relaxations' steps, but every structure here ends on DFT's own forces (at most 0.06 eV/Å, or 0.08 in the other relaxed methods).", "definitions": "A cluster is heaped if an atom sits on top of others, or stands over 1.2 Å above one and clearly further from the slab, so an upright one counts. Any other is called flat, and can be tilted, puckered or even three-dimensional. Either may be a saddle. One under which a bond of the slab has parted counts apart, as reacted. Reactions, alloying and defects weren't searched for. But for their difference, the energies are of the lower of flat and heaped, and a positive binding is a gain.", "known_errors": "This method missed our own marks against measurements. In r²SCAN+rVV10, dimers' binding on metals had a median error of 47% (0.09 eV; always guessing the measured median gives 34%), too strong in 6 of 14, with the right sign in 10 of 11 changes over 0.1 eV. Lone atoms' binding, nearly all on metals, had a median error of 26% (0.53 eV; always guessing the measured median gives 15%), too strong in 21 of 26, with the right sign in 48 of 62 changes over 0.1 eV. Whether the flat cluster of six is the lower gave the observed wetting in 50 of 59 pairs, and wrongly said 'wets' in 9 and 'does not wet' in 0, while guessing that metals alone are wetted gets 50. No nitride, silica or passivated face was among these. A search of twice the effort from another seed, on 25 random pairs of this sort, ended over 0.1 eV lower for 8 of 129 structures and as much higher for 1 (by at most 1.2 eV, or 11% of that one's binding against free atoms). It found 6 forms that the first hadn't, and missed 3. With a denser mesh (and a metal one layer thicker) or a wider sheet, the binding per atom of 12 clusters of four against free atoms moved by at most 0.09 eV (2%). Heaped less flat moved by at most 0.11 eV (10% of its mean size), but for one case whose new search missed the lowest heap, by 2.0 eV.", "doubts": ["Some of these results are doubtful; see the notes after them."], "energies_eV": {"heaped less flat, for the whole cluster (positive if flat is lower)": {"PBEsol": -1.04, "r²SCAN+rVV10": -1.06, "RPBE": -1.2}, "binding per atom, against lone adatoms": {"PBEsol": 1.15, "r²SCAN+rVV10": 1.2, "RPBE": 1.2}, "binding of the last atom, against a lone adatom": {"PBEsol": 2.23, "r²SCAN+rVV10": 2.37, "RPBE": 2.42}, "energy per atom over the bulk metal": {"PBEsol": 1.61, "r²SCAN+rVV10": 1.64, "RPBE": 1.56}, "binding per atom, against free atoms": {"PBEsol": 7.18, "r²SCAN+rVV10": 6.32, "RPBE": 5.49}, "binding against two clusters, of 3 and 2 atoms": {"PBEsol": 3.24, "r²SCAN+rVV10": 3.34}}, "agreement_on_the_sign": {"heaped less flat, for the whole cluster (positive if flat is lower)": "all 3 methods agree", "binding per atom, against lone adatoms": "all 3 methods agree"}, "reacted_over_the_lowest_intact_in_PBEsol_eV": -1.98, "structures_in_PBEsol": {"surface_cell_ang": [[12.01, 0.0], [0.0, 12.01]], "flat": {"shape": "planar", "raised_atoms": 0, "distances_between_neighbours_ang": [2.39, 2.4, 2.45, 2.53, 2.59, 3.26], "each_atom's_nearest_in_the_slab_ang": ["Mo 2.59, Mo 2.65, Mo 2.65, Mo 2.73", "N 2.00", "N 1.97", "Mo 2.36, Mo 2.44", "Mo 2.53, Mo 2.65, Mo 2.83"], "heights_over_the_clean_slab's_highest_atom_but_H_ang": [1.17, 1.66, 1.48, 1.41, 1.51], "largest_move_of_a_slab_atom_but_H_ang": 0.46, "bader_charge_e": -0.68, "atoms'_Hirshfeld_moments_muB": [0.0, 0.0, 0.0, 0.0, 0.0], "moment_of_the_cell_muB": 0.0, "work_function_eV": 4.51, "binding_within_the_cluster_lifted_off_and_frozen_eV": 16.57, "binding_of_that_frozen_cluster_to_the_slab_eV": 18.3, "distance_to_its_periodic_image_ang": 6.9, "atoms_from_its_middle_ang": ["Re -1.60 -0.46 -0.28", "Re -1.43 1.88 0.21", "Re 0.84 -0.46 0.04", "Re 1.23 -3.02 -0.04", "Re 0.96 2.06 0.06"], "nearest_slab_atoms_ang": ["N 1.30 -0.40 -1.88", "N -1.95 2.64 -1.56", "Mo 2.62 -2.08 -1.70", "Mo -0.48 -2.35 -1.65", "Mo -0.24 1.09 -1.94", "Mo -3.39 0.87 -1.70", "Mo 2.73 1.13 -1.68", "Mo -3.34 -2.00 -1.71", "Mo -0.18 3.97 -1.69", "Mo 2.61 -4.91 -1.68", "Mo -0.28 -5.07 -1.73", "Mo 2.63 3.93 -1.71", "Mo -1.93 -0.61 -3.51"]}, "heaped": {"shape": "three-dimensional", "raised_atoms": 1, "distances_between_neighbours_ang": [2.43, 2.43, 2.51, 2.51, 2.51, 2.51, 2.52, 2.52], "each_atom's_nearest_in_the_slab_ang": ["Mo 2.56, Mo 2.72, Mo 2.72, Mo 2.91", "N 2.03", "Mo 2.56, Mo 2.72, Mo 2.72, Mo 2.91", "N 2.03", "Mo 3.62"], "heights_over_the_clean_slab's_highest_atom_but_H_ang": [1.47, 1.58, 1.47, 1.58, 3.26], "largest_move_of_a_slab_atom_but_H_ang": 0.41, "bader_charge_e": -0.3, "atoms'_Hirshfeld_moments_muB": [0.0, 0.0, 0.0, 0.0, 0.0], "moment_of_the_cell_muB": 0.0, "work_function_eV": 4.19, "binding_within_the_cluster_lifted_off_and_frozen_eV": 19.92, "binding_of_that_frozen_cluster_to_the_slab_eV": 15.99, "distance_to_its_periodic_image_ang": 9.5, "atoms_from_its_middle_ang": ["Re -1.26 -1.26 -0.40", "Re 1.24 -1.24 -0.29", "Re 1.26 1.26 -0.40", "Re -1.24 1.24 -0.29", "Re 0.00 0.00 1.38"], "nearest_slab_atoms_ang": ["N -1.57 1.57 -2.27", "N 1.57 -1.57 -2.27", "Mo 0.00 0.00 -2.24", "Mo 0.10 3.04 -2.10", "Mo -3.04 -0.10 -2.10", "Mo 3.04 0.10 -2.09", "Mo -0.10 -3.04 -2.10", "Mo 2.93 2.93 -2.11", "Mo -2.93 -2.93 -2.11", "Mo -3.02 3.02 -2.23", "Mo 3.02 -3.02 -2.23"]}, "reacted": {"shape": "three-dimensional", "distances_between_neighbours_ang": [2.46, 2.46, 2.47, 2.47, 2.48, 2.53, 2.59, 2.59], "each_atom's_nearest_in_the_slab_ang": ["N 1.94", "Mo 2.53, Mo 2.74, Mo 2.74", "Mo 2.59, Mo 2.59, Mo 2.60, Mo 2.74", "N 1.94", "Mo 3.58"], "heights_over_the_clean_slab's_highest_atom_but_H_ang": [1.29, 1.33, 1.13, 1.29, 2.98], "slab_bonds_parted": {"Mo–N": 6}, "largest_move_of_a_slab_atom_but_H_ang": 1.93, "bader_charge_e": -0.22, "atoms'_Hirshfeld_moments_muB": [0.0, 0.0, 0.0, 0.0, 0.0], "moment_of_the_cell_muB": 0.0, "work_function_eV": 4.16, "distance_to_its_periodic_image_ang": 9.4, "atoms_from_its_middle_ang": ["Re 1.21 -1.31 -0.32", "Re -1.26 -1.26 -0.27", "Re 1.27 1.27 -0.47", "Re -1.31 1.21 -0.32", "Re 0.10 0.10 1.37"], "nearest_slab_atoms_ang": ["N 1.58 -3.20 -0.60", "N -3.20 1.58 -0.60", "Mo -0.10 -0.11 -2.20", "Mo 3.09 0.03 -1.84", "Mo 0.03 3.09 -1.84", "Mo -3.19 -0.09 -1.82", "Mo -0.09 -3.19 -1.82", "Mo 2.94 2.94 -1.87", "Mo -2.99 -2.99 -1.86", "Mo -3.15 2.93 -1.91", "Mo 2.93 -3.15 -1.91", "Mo 1.53 1.53 -3.68"]}}, "lone_adatom": {"binding_against_the_free_atom_eV": {"PBEsol": 6.03, "r²SCAN+rVV10": 5.12, "RPBE": 4.29}, "in_PBEsol": {"each_atom's_nearest_in_the_slab_ang": ["Mo 2.47, Mo 2.47, Mo 2.52, Mo 2.52"], "heights_over_the_clean_slab's_highest_atom_but_H_ang": [1.04], "largest_move_of_a_slab_atom_but_H_ang": 0.12, "bader_charge_e": -0.48, "atoms'_Hirshfeld_moments_muB": [0.0], "moment_of_the_cell_muB": 0.0, "work_function_eV": 3.89}}, "free_atom's_unpaired_electrons": {"PBEsol": 5.0, "r²SCAN+rVV10": 5.0, "RPBE": 5.0}, "bulk_metal_cohesive_energy_eV": {"PBEsol": 8.79, "r²SCAN+rVV10": 7.96, "RPBE": 7.05}, "clean_slab_in_PBEsol": {"work_function_eV": 3.91}, "other_runs": "Those of the lone adatom, the clean slab and the other references are in this pair's record of two atoms, and each smaller cluster's in its own.", "notes_on_the_results": {"doubts": ["With 1, 2, 3, 4 and 5 Re a reacted structure lies lower in PBEsol, so the intact ones that the energies use are only metastable.", "The clean slab is magnetic in r²SCAN+rVV10, which may be an artefact, and the energies there include whatever of that magnetism the metal quenches."]}, "run_times": ["relaxations with a learned potential, and not DFT, 5 runs (101 atoms): 1 to 25 s each on one shared H100.", "search for a cluster's structures on the learned potential PET-MAD-S v1.6.0 (101 atoms): 642 s on 8 vCPUs (AMD EPYC).", "search for a cluster's structures on the learned potential PET-OMat-S v1.0.0 (101 atoms): 443 s on 8 vCPUs (Intel Xeon).", "PBEsol points of a first look at a cluster, in the DFT code, 12 runs (101 atoms): 118 to 489 s each on 16 vCPUs (AMD EPYC, Intel Xeon).", "PBEsol points of a first look at a cluster (first steps chosen on PET-MAD-S v1.6.0, corrected to them), in the DFT code, 8 runs (101 atoms): 141 to 455 s each on 16 vCPUs (AMD EPYC, Intel Xeon).", "PBEsol points of a first look at a cluster (first steps chosen on PET-OMat-S v1.0.0, corrected to them), in the DFT code, 6 runs (101 atoms): 158 to 264 s each on 16 vCPUs (AMD EPYC, Intel Xeon).", "PBEsol points that relax a cluster (first steps chosen on PET-OMat-S v1.0.0, corrected to them), in the DFT code, 4 runs (101 atoms): 210 to 604 s each on 8 vCPUs (AMD EPYC, Intel Xeon).", "PBEsol points that relax a cluster, in the DFT code, 2 runs (101 atoms): 237 to 251 s each on 8 vCPUs (AMD EPYC, Intel Xeon).", "PBEsol points that relax a cluster, with the search for lower states (first steps chosen on PET-OMat-S v1.0.0, corrected to them), in the DFT code, 3 runs (101 atoms): 367 to 428 s each on 32 vCPUs (AMD EPYC).", "r²SCAN+rVV10 points that relax a cluster, with the search for lower states (first steps chosen on PET-OMat-S v1.0.0, corrected to them), in the DFT code, 2 runs (101 atoms): 1,460 to 2,267 s each on 32 vCPUs (AMD EPYC, Intel Xeon).", "RPBE points that relax a cluster, with the search for lower states (first steps chosen on PET-OMat-S v1.0.0, corrected to them), in the DFT code, 2 runs (101 atoms): 1,052 to 1,314 s each on 32 vCPUs (AMD EPYC, Intel Xeon).", "PBEsol single points of a cluster lifted off its slab, with the search for lower states, in the DFT code, 2 runs (5 atoms): 119 to 281 s each on 8 vCPUs (Intel Xeon)."]}